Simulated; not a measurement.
{"formula": "V9Mo2", "space_group": "C2/m", "property": "magnetic ground state among collinear orders", "method": {"name": "r²SCAN", "program": "dft", "known_error": "On metals of V to Ni other than oxides and halides in our tests, it told rightly whether a magnet has a net moment or is an antiferromagnet in 82 of 96, made strong magnets' net moments 14% too large on average, and gave moments to 13 of 22 that have no magnetic order. Its competing phases and elements may have used any of our builds. Put on one zero, their energies agreed within 0.13 meV per atom in nine of ten, but about one magnetic run in fifty ended in another state."}, "notes": ["The moments are spins alone, and a site's is that within a sphere whose radius is about 0.4 of its atom's shortest bond.", "A label such as V1 counts that element's sites, in the structure's order.", "Moments that are too large can reverse the polarisation's sign, as they do in iron.", "In our tests r²SCAN made most magnetic metals' net moments too large, a few by over half. A weak moment can be several times too large, and even a large one may not be real."], "caution": "Some of these results are doubtful; see the notes after them.", "values": {"magnetic_order": "ferromagnetic", "kind_of_order_is_decided_in_this_method": false, "net_moment_μB_per_formula_unit": 0.93, "magnetisation_T": 0.072, "site_moments_μB": {"V1": 0.1, "V2": -0.04, "V3": 0.2, "V4": 0.04, "V5": 0.14}, "spin_polarisation_at_fermi_level_percent": -5, "list_of_orders": [{"order": "parallel spins", "energy_meV_per_magnetic_atom": 0}, {"order": "no moments", "energy_meV_per_magnetic_atom": 0.6}]}, "structure": {"cell": {"a": 12.427, "b": 4.29, "c": 6.494, "beta": 119.82}, "sites": [["V", "2a", 0, 0, 0], ["V", "4i", 0.0887, 0, 0.4527], ["V", "4i", 0.1802, 0, 0.9159], ["V", "4i", 0.3644, 0, 0.8171], ["V", "4i", 0.4524, 0, 0.268], ["Mo", "4i", 0.274, 0, 0.3599]], "relaxed_in": "r²SCAN", "starting_structure": "a guess, made by putting other elements into another crystal's structure, and relaxing or resizing it with learned potentials"}, "ground_state": {"method": "r²SCAN", "program": "dft", "energy_above_hull_meV_per_atom": 10}, "notes_on_the_results": {"notes": ["By their coarse meshes of k-points, the list's energies can be several meV off.", "The polarisation is averaged over about 0.1 eV, and is negative since it favours the minority spin.", "The magnetic order is undecided, since the lowest states are too close to rank with confidence. One of them has no moments, and the values are for another. DFT often gives a metal weak moments that the real one lacks, so this one's may not be real.", "This is the lowest state found from 11 collinear starts. The list's distances and energies, per magnetic atom, are from rougher runs with fewer k-points, on the structure relaxed from parallel spins. With the full k-points, and relaxed only where that promised a gain, the best other state lies 0.4 meV per magnetic atom higher. The atoms that count as magnetic here are 5/9 of the V."]}}